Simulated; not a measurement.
{"formula": "Ga2GeO4", "space_group": "Ama2", "property": "pair of antisites", "of": {"defect": "Ga and Ge on each other's sites", "charge": 0}, "method": {"name": "r²SCAN supercell, relaxed in a fixed cell", "program": "dft", "known_error": "It wasn't checked against measurement; in our tests larger cells changed it by up to 0.52 eV, and may change it by more where the two atoms aren't neighbours or leave their sites."}, "notes": ["Two nearby atoms of unlike elements, from among Ga and Ge, were exchanged in a supercell of 112 atoms that repeats every 12.8 Å, and all atoms were relaxed in the fixed cell.", "Only the neutral defect was calculated, though in a crystal with a gap a charged one may cost less.", "The remaining notes are on the crystal's structure and ground state.", "The gap in r²SCAN is typically 20 to 30% too narrow, by our tests."], "structure": {"cell": {"a": 8.284, "b": 9.78, "c": 5.077}, "sites": [["Ga", "8c", 0.0505, 0.1667, 0], ["Ge", "4b", 0.25, 0.0807, 0.4879], ["O", "4a", 0, 0, 0.1148], ["O", "4b", 0.25, 0.1902, 0.1768], ["O", "8c", 0.0786, 0.1971, 0.6438]], "relaxed_in": "r²SCAN", "starting_structure": "a guess, made by putting other elements into another crystal's structure, and relaxing or resizing it with learned potentials"}, "values": {"energy_to_exchange_two_nearby_atoms_eV": 1.33}, "ground_state": {"method": "r²SCAN", "program": "dft", "energy_above_hull_meV_per_atom": 124, "magnetic_order": "none"}, "notes_on_the_results": {"notes": ["The cheapest pair is Ga–Ge (3.09 Å), whose exchange takes 1.33 eV.", "The mean distance to the atoms that were nearest to each site goes from 1.85 to 1.76 Å with Ge on Ga's site (4 O) and from 1.96 to 2.14 Å with Ga on Ge's site (3 O).", "The crystal's gap in r²SCAN is 3.86 eV, and the swap leaves 2.0 electrons in it, about 1.0 eV above the valence band.", "A learned potential (PET-OMat) finds the crystal itself ready to distort, which may be its own error, so DFT started from the undistorted crystal. Other minima weren't looked for, and one may be lower. Also relaxed: Ga–Ge (3.51 Å), 0.05 eV higher; Ga–Ge (3.19 Å), 0.07 eV higher."]}, "run_times": {"this_property": ["The learned potential PET-OMat, relaxations of a supercell with an antisite pair (112 atoms, 3 defect positions): 67 s on 16 vCPUs (AMD EPYC).", "r²SCAN relaxation in a fixed cell, 4 runs (112 atoms, 4 k-points): from 44 s to 71 s (both of those: 8 steps) on 16 vCPUs (Intel Xeon), summing to 3.6 min.", "r²SCAN single point, 9 runs (112 atoms): from 24 s (4 k-points, spin-polarised) to 2.0 min (16 k-points) on 16 vCPUs, summing to 7.8 min.", "r²SCAN single point, 2 runs (14 atoms): 15 s (32 k-points) and 19 s (128 k-points) on 4 vCPUs (Intel Xeon).", "Together these used 3.4 vCPU-hours.", "Its runs, timed or not, include those on the perfect crystal."]}}